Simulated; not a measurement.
{"film": "amorphous In₂O₃", "defect": "one F in place of an O", "series": "F atoms in place of O in amorphous In₂O₃, from site to site", "method": "Plane-wave PAW DFT in our DFT code, at the one k-point (¼, ¼, ¼) and at the film's own fixed lattice. r²SCAN found the structures, with the middle of a smooth cutoff at 330 eV in the searches and then at 540 eV. HSE06, DD-PBE0 and HISS are single points at those structures, at 510 eV. DD-PBE0 has 1/ε∞ = 0.243 of exact exchange, by the film's calculated ε∞, and HISS is a double range-separated hybrid. An even number of electrons was relaxed without spin, and then tested for a lower magnetic state in r²SCAN, but not in the hybrids. \"HSE06, relaxed\" is no single point, but has each structure converged again in HSE06. At each charge DFT relaxed starting structures about the site. Where a first round of those gave a form of the wanted sort, with an even number of electrons, a learned potential proposed more. The lowest form of that sort was taken, which needn't be the lowest in the cell. Where hops were searched, it then settled, step by step, into any lower minimum that it reaches with its charge kept, either over less than 0.2 eV or, if that minimum is no hop away, by a way no higher than its lowest hop. The film wasn't annealed about it. At +1 it's the ion F⁻ at the chosen O's site, or within 2.5 Å of it. At −1, r²SCAN searched for a form that traps two further electrons on metals, of which one lies within 4.2 Å of that site or of the ion. Where there is none, or the level (+1/−1) lies over the conduction edge, it's a shallow donor as far as this search shows, and any such trap is at most metastable. Its starts had the ion at or beside its site, so that form and level are for an ion that has had no time to diffuse away. Parting into a neutral vacancy and a distant ion is often lower, and is estimated apart, where both were calculated. That adds the vacancy's formation energy to that of the added ion that is its cell's lowest in r²SCAN, with no interaction or barrier. Charge 0 wasn't searched, since all three traps of one electron that we tested gave it to the band in a larger cell. A hop moves the defect by over 1.5 Å, or changes which anions are bonded to each other. It keeps its charge all the way, and in r²SCAN has a barrier back of at least 0.15 eV. Ways on which the charge leaves for a band weren't aimed at, and don't count. A move of under 2.5 Å counts only if the ion both loses a metal and gains one. Changing places with an O was hardly searched. A hop may only cross the void that it's in, and leaving that can take several times as much, so the lowest doesn't show how mobile it is. Its hops were aimed at places between the film's atoms. Most leave its own site vacant, though an O may move in. Those by way of a second vacancy, which may be far lower, weren't searched. A hop's barrier is r²SCAN's highest saddle over the start, with no zero-point energy or correction for images. Where it has several, those within 0.1 eV of that one were tested too, and some lower ones, as where its prefactor is large. Its rate adds the waiting time over any of them that lengthens the wait by a quarter or more in some method. An untested one may still be the slowest. A rate is along that one way, and counts no time in any minimum but the start. A hop's end may fall further. A single hop may be undone, so these aren't the activation energies of diffusion. Climbing-image nudged elastic bands (NEBs) ran towards the likeliest neighbouring minima. A saddle was sought at each hump, and any that converged was relaxed down both sides, until saddles, or NEBs with no hump, joined the two ends, or a few rounds had run. The lowest hops found are given, with each sort of end in turn. Rates are from harmonic transition-state theory with quantum modes and no thermal expansion, times Skodje and Truhlar's tunnelling factor for a parabolic barrier. A prefactor is one saddle's rate divided by exp(−barrier/kT), so it includes the zero-point energy, which the barrier leaves out. Every method's rate has r²SCAN's prefactor, in which any other mode within 15 cm⁻¹ of zero counts as 15. The modes are the whole cell's, at the lower cutoff. Structures and charges are r²SCAN's. A way that was still unjoined after a few rounds of NEBs was dropped, unless those put it under every joined hop, in which case more were run. In, Ga and Zn count as bonded to O, F or N within 2.65, 2.35 and 2.5 Å, and to Cl within 0.35 more. Two anions are bonded within 2.1 Å, or 2.3 with Cl. A metal's count of O leaves out an added O₂. Its bond to O is broken or made if it passes that length by 0.15 Å on both sides.", "film's_making": "The film is modelled by 7 cubic, periodic and stoichiometric cells of 180 atoms, with no surface and no hydrogen of their own. A learned potential cooled each from a melt, at 30 K/ps from 1,900 to 700 K, at no pressure. Most compositions were cooled more slowly, but those like this one then tend to crystallise. 5 more of this film's cells were dropped for beginning to crystallise. r²SCAN relaxed the cells to zero pressure, though a cube keeps a shear stress of about 1 GPa, and aged them: it put a vacancy (neutral, and +2) or a proton at each O, or a hydride beside each metal atom, relaxed, undid that and relaxed again, and kept any form that was over 0.04 eV lower with no O–O or metal–metal bond. A wider search can still find lower ones. A sputtered or ALD film isn't made so, and its structure may differ.", "known_errors": "At 14 sites of seven such defects in two compositions, r²SCAN's search was repeated with about twice the starts and paths. Two, of F and Cl in an O's place, found lower starts and hadn't ended. Of the others' 14 lowest barriers, eight stayed within 0.05 eV, and six fell, by 3 to 23%, so a lower hop is often missed. Converged again in cells four times as large, in r²SCAN at the lower cutoff, 13 barriers moved by 0.06 eV (root mean square; 4% of their mean), and one of them by about 20%. Another, which moves 26 atoms, didn't converge there. At the same structures, 94 r²SCAN barriers, none of them O₂'s, differed in VASP by 0.05 eV (root mean square; 4% of their mean), and the oxide ion's by 9%. Against the RPA at the same structures, 131 barriers of F, Cl, N₂ and the oxide ion differed by 8% in r²SCAN, 4% in HSE06, 5% in DD-PBE0 and 14% in HISS (root mean squares, over their mean of 1.3 eV). These defects' prefactors weren't tested, and nor was the harmonic approximation.", "lab_check": "We know of no measured barrier or rate that is surely this defect's, so these values are unchecked.", "cell": {"atoms": "In72 O108", "side_Å": 13.44, "film's_density_g/cm³": 6.77}, "site": "cell 4, site 148 (In4), an O that was chosen at random, apart from its cell's others", "charges": [{"charge": "+1", "start": {"it_is": "a fluoride ion", "its_anions": [{"atom": "F", "its_metals_(and_how_many_O_each_has)": "In at 2.13 Å (5 O), In at 2.21 Å (5 O), In at 2.36 Å (5 O), In at 2.57 Å (5 O)", "Bader_charge_e": -0.81}]}, "search": "18 relaxations at neighbouring places, 8 NEBs and 10 saddles, some of which may be the same", "hops": [{"hop": "F moves to another place", "its_move_Å": 3.22, "its_metals": {"kept": "In", "lost": "In3", "gained": "In2"}, "from_its_site_at_the_start_and_the_end_Å": [0.2, 3.2], "an_O_ends_within_1_Å_of_where_it_was": true, "saddles_on_the_way": 1, "film's_change": {"furthest_move": "F by 3.22 Å", "move_over_0.5_Å": "1 F, 6 O and 3 In", "bonds_broken": "8 In–O", "bonds_made": "10 In–O"}, "saddle": {"its_unstable_mode_moves_most": "F", "its_anions": [{"atom": "F", "its_metals_(and_how_many_O_each_has)": "In at 2.18 Å (5 O), In at 2.30 Å (5 O), In at 2.43 Å (5 O)", "Bader_charge_e": -0.81}], "atoms_within_3.5_Å_of_the_moving_F_xyz": "F 0.00 0.00 0.00; In 0.33 -2.06 -0.63; In -1.85 0.24 1.35; O -0.05 1.20 2.06; In -1.30 0.77 -1.90; O -1.11 -1.29 -1.83; O -1.86 1.75 -0.17; In 0.31 2.60 0.53; O 1.34 -1.87 1.46; O 0.66 1.01 -2.46; O 2.23 -1.39 -1.07; In 0.63 -0.59 3.08; O -1.41 -1.28 2.66; In 2.62 0.36 -2.17", "imaginary_wavenumber_cm⁻¹": 94}, "end": {"it_is": "a fluoride ion", "its_anions": [{"atom": "F", "its_metals_(and_how_many_O_each_has)": "In at 2.10 Å (5 O), In at 2.24 Å (5 O), In at 2.34 Å (5 O)", "Bader_charge_e": -0.8}]}, "end_over_the_start_eV": {"r²SCAN": -0.57, "HSE06": -0.57, "DD-PBE0": -0.57, "HISS": -0.57, "HSE06, relaxed": -0.59}, "barrier_eV": {"r²SCAN": 1.66, "HSE06": 1.62, "DD-PBE0": 1.62, "HISS": 1.65, "HSE06, relaxed": 1.58}, "barrier's_range_across_methods": {"eV": 0.08, "percent_of_their_mean": 5}, "zero-point_change_eV": 0.0, "rates": {"100 °C": {"prefactor_THz": 13.0, "log10_of_the_rate_per_second": {"r²SCAN": -9.3, "HSE06": -8.7, "DD-PBE0": -8.8, "HISS": -9.2, "HSE06, relaxed": -8.2}, "range_in_decades": 1.1}, "250 °C": {"prefactor_THz": 14.0, "log10_of_the_rate_per_second": {"r²SCAN": -2.8, "HSE06": -2.4, "DD-PBE0": -2.5, "HISS": -2.8, "HSE06, relaxed": -2.1}, "range_in_decades": 0.8}, "400 °C": {"prefactor_THz": 15.0, "log10_of_the_rate_per_second": {"r²SCAN": 0.7, "HSE06": 1.1, "DD-PBE0": 1.0, "HISS": 0.8, "HSE06, relaxed": 1.3}, "range_in_decades": 0.6}}}], "barriers_of_the_other_hops_that_were_found,_in_r²SCAN_at_the_lower_cutoff_eV": [1.75, 2.14], "notes": ["r²SCAN's search also met a minimum 0.58 eV under the start, with the defect 3.2 Å away and 10 of the atoms moved by over 0.5 Å."]}], "note_on_the_runs": "A run of rough relaxations has up to four, with the time of all and the steps of the longest.", "run_times": ["rough r²SCAN relaxations of a search, in our DFT code, 5 runs (180 atoms): 321 to 1,801 s each on 4 vCPUs (AMD EPYC, Intel Xeon).", "rough r²SCAN bands, with their saddles and descents, in our DFT code, 8 runs (180 atoms): 429 to 4,407 s each on 4 vCPUs (AMD EPYC, Intel Xeon).", "r²SCAN saddle search and single point, in our DFT code (180 atoms): 402 s on 8 vCPUs (AMD EPYC).", "single points in HSE06, DD-PBE0, HISS, with the search for lower states, in our DFT code, 2 runs (180 atoms): 903 to 1,202 s each on 16 vCPUs (AMD EPYC).", "HSE06 saddle search and single point, in our DFT code (180 atoms): 1,044 s on 16 vCPUs (AMD EPYC).", "r²SCAN relaxation and single point, in our DFT code (180 atoms): 537 s on 8 vCPUs (Intel Xeon).", "HSE06 relaxation and single point, in our DFT code (180 atoms): 622 s on 16 vCPUs (Intel Xeon).", "the whole cell's rough r²SCAN force constants, by finite differences, in our DFT code, 2 runs (180 atoms): 17,090 to 20,412 s each on 4 vCPUs (AMD EPYC).", "single point with r²SCAN, then the RPA, in our DFT code (180 atoms): 371 s on one H100."]}